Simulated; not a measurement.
{"property": "nucleation of a metal on a surface: a small cluster, flat against heaped", "metal": "Sb", "atoms": 6, "substrate": "Si(100)-(2×1), with one H on each dimer atom", "series": ["Sb clusters on Si(100)-(2×1), with one H on each dimer atom, by the number of atoms", "Clusters of 6 atoms on Si(100)-(2×1), with one H on each dimer atom, by the metal", "Clusters of 6 Sb atoms, by the substrate"], "slab": "The slab was cut from the bulk crystal, with 7 atomic layers and an H-capped back. The lowest 2 layers and their H are held. Its cell has 80 atoms. This is the flat monohydride, whereas a wafer that was last cleaned in HF is rougher and richer in H.", "method": "Plane-wave PAW DFT, with a dipole correction, a 2×2 k-mesh shifted off Γ and 0.03 eV of Gaussian smearing, from which the energies are extrapolated to none. r²SCAN+rVV10 (cutoff 510 eV) chose the structures. PBEsol (510 eV) and rev-vdW-DF2 (510 eV) relaxed those again wherever they give a value, with no wider search. All are on r²SCAN+rVV10's lattice. HSE06+D3(BJ) (510 eV) gives single points on r²SCAN+rVV10's structures. In the DFT code each final energy had a search for lower electronic states with collinear spins, which doesn't try every magnetic order. There is no spin–orbit, zero-point or thermal term, and no vibrations were calculated. The free atom is in each method's lowest state, which needn't be the real atom's.", "search": "The learned potentials PET-MAD-S v1.6.0 and PET-OMat-S v1.0.0 (with D3) and a third one relaxed 522 random, grown and altered starts, and any that split or came within 4.3 Å of its periodic image was dropped. r²SCAN+rVV10 at 450 eV on a 1×1 k-mesh shifted off Γ began to relax 21 of their low structures, and went on with 8, of which 6 had the full settings. A potential also chose some of the relaxations' steps, but every structure here ends on DFT's own forces (at most 0.06 eV/Å, or 0.08 in the other relaxed methods).", "definitions": "A cluster is heaped if an atom sits on top of others, or stands over 1.2 Å above one and clearly further from the slab, so an upright one counts. Any other is called flat, and can be tilted, puckered or even three-dimensional. Either may be a saddle. One under which a bond of the slab has parted counts apart, as reacted. Reactions, alloying and defects weren't searched for. But for their difference, the energies are of the lower of flat and heaped, and a positive binding is a gain.", "known_errors": "This method missed our own marks against measurements. In r²SCAN+rVV10, dimers' binding on metals had a median error of 47% (0.09 eV; always guessing the measured median gives 34%), too strong in 6 of 14, with the right sign in 10 of 11 changes over 0.1 eV. Lone atoms' binding, nearly all on metals, had a median error of 26% (0.53 eV; always guessing the measured median gives 15%), too strong in 21 of 26, with the right sign in 48 of 62 changes over 0.1 eV. Whether the flat cluster of six is the lower gave the observed wetting in 50 of 59 pairs, and wrongly said 'wets' in 9 and 'does not wet' in 0, while guessing that metals alone are wetted gets 50. No nitride, silica or passivated face was among these. A search of twice the effort from another seed, on 25 random pairs of this sort, ended over 0.1 eV lower for 8 of 129 structures and as much higher for 1 (by at most 1.2 eV, or 11% of that one's binding against free atoms). It found 6 forms that the first hadn't, and missed 3. With a denser mesh (and a metal one layer thicker) or a wider sheet, the binding per atom of 12 clusters of four against free atoms moved by at most 0.09 eV (2%). Heaped less flat moved by at most 0.11 eV (10% of its mean size), but for one case whose new search missed the lowest heap, by 2.0 eV.", "doubts": ["Some of these results are doubtful; see the notes after them."], "note": "Its flat form's atoms differ in height by 1.1 Å, so that form isn't a level layer.", "energies_eV": {"heaped less flat, for the whole cluster (positive if flat is lower)": {"r²SCAN+rVV10": -2.19, "rev-vdW-DF2": -1.94, "HSE06+D3(BJ)": -2.48}, "binding per atom, against lone adatoms": {"r²SCAN+rVV10": 2.13, "PBEsol": 1.81, "rev-vdW-DF2": 2.03, "HSE06+D3(BJ)": 2.06}, "binding of the last atom, against a lone adatom": {"r²SCAN+rVV10": 2.71, "PBEsol": 2.51, "rev-vdW-DF2": 2.65}, "binding per atom, against free atoms": {"r²SCAN+rVV10": 2.35, "PBEsol": 2.67, "rev-vdW-DF2": 2.51, "HSE06+D3(BJ)": 2.51}, "binding against two clusters, of 4 and 2 atoms": {"r²SCAN+rVV10": 1.56, "PBEsol": 1.65, "rev-vdW-DF2": 1.39, "HSE06+D3(BJ)": 1.85}, "binding against two clusters, of 3 and 3 atoms": {"r²SCAN+rVV10": 2.87, "PBEsol": 3.04, "rev-vdW-DF2": 2.85}}, "agreement_on_the_sign": {"heaped less flat, for the whole cluster (positive if flat is lower)": "all 3 methods agree", "binding per atom, against lone adatoms": "all 4 methods agree"}, "changes_of_form": ["In PBEsol the flat cluster became heaped."], "reacted_over_the_lowest_intact_in_r²SCAN+rVV10_eV": -0.2, "structures_in_r²SCAN+rVV10": {"surface_cell_ang": [[10.87, 0.0], [0.0, 10.87]], "flat": {"shape": "three-dimensional", "raised_atoms": 0, "distances_between_neighbours_ang": [2.66, 2.66, 2.68, 2.95, 2.95, 2.95, 2.97], "each_atom's_nearest_in_the_slab_ang": ["H 3.04, H 3.26", "H 3.41", "H 3.32", "H 3.18", "H 3.00", "H 3.33"], "heights_over_the_clean_slab's_highest_atom_but_H_ang": [3.57, 4.71, 3.64, 4.53, 4.23, 3.85], "largest_move_of_a_slab_atom_but_H_ang": 0.02, "bader_charge_e": 0.09, "atoms'_Hirshfeld_moments_muB": [0.1, 0.0, 0.4, -0.4, -0.4, 0.4], "moment_of_the_cell_muB": 0.0, "highest_filled_and_lowest_empty_level_on_the_mesh_from_the_vacuum_eV": [-5.25, -3.94], "binding_within_the_cluster_lifted_off_and_frozen_eV": 11.2, "binding_of_that_frozen_cluster_to_the_slab_eV": 0.72, "distance_to_its_periodic_image_ang": 5.2, "atoms_from_its_middle_ang": ["Sb -1.23 0.03 -0.52", "Sb 1.19 -0.02 0.63", "Sb 1.30 -2.77 -0.45", "Sb -1.28 2.83 0.44", "Sb -1.28 -2.87 0.14", "Sb 1.30 2.80 -0.24"], "nearest_slab_atoms_ang": ["H -2.00 -2.26 -2.70", "H 0.82 0.52 -2.71", "H -1.73 2.97 -2.70", "H 1.01 -5.21 -2.68", "H 3.75 -2.46 -2.69", "H 3.50 3.20 -2.70"]}, "heaped": {"shape": "three-dimensional", "raised_atoms": 1, "distances_between_neighbours_ang": [2.84, 2.85, 2.85, 2.85, 2.86, 2.86, 2.91, 2.91, 2.91], "each_atom's_nearest_in_the_slab_ang": ["H 2.74", "H 2.77, H 2.99", "H 4.96", "H 2.75, H 2.99", "H 3.09", "H 3.10"], "heights_over_the_clean_slab's_highest_atom_but_H_ang": [4.11, 2.24, 5.98, 2.29, 4.11, 4.16], "largest_move_of_a_slab_atom_but_H_ang": 0.1, "bader_charge_e": 0.1, "atoms'_Hirshfeld_moments_muB": [0.0, 0.0, 0.0, 0.0, 0.0, 0.0], "moment_of_the_cell_muB": 0.0, "highest_filled_and_lowest_empty_level_on_the_mesh_from_the_vacuum_eV": [-5.29, -3.61], "binding_within_the_cluster_lifted_off_and_frozen_eV": 13.28, "binding_of_that_frozen_cluster_to_the_slab_eV": 0.83, "distance_to_its_periodic_image_ang": 7.3, "atoms_from_its_middle_ang": ["Sb 1.57 -1.55 0.30", "Sb 1.38 0.60 -1.58", "Sb 0.02 0.04 2.17", "Sb -0.63 -1.43 -1.53", "Sb -0.18 2.18 0.29", "Sb -2.17 0.16 0.35"], "nearest_slab_atoms_ang": ["H 1.93 -1.99 -2.38", "H -1.39 1.32 -2.41", "H 4.55 0.90 -2.41", "H -0.96 -4.60 -2.41", "H 1.52 3.87 -2.41"]}, "reacted": {"shape": "three-dimensional", "distances_between_neighbours_ang": [2.81, 2.85, 2.86, 2.86, 2.86, 2.86, 2.86, 2.86], "each_atom's_nearest_in_the_slab_ang": ["H 2.91", "H 5.23", "H 3.26", "H 2.97, H 3.00, H 3.03, H 3.28", "H 2.90", "H 1.72, Si 2.61"], "heights_over_the_clean_slab's_highest_atom_but_H_ang": [3.9, 6.02, 4.65, 1.93, 3.91, 2.48], "slab_bonds_parted": {"H–Si": 1}, "largest_move_of_a_slab_atom_but_H_ang": 0.05, "bader_charge_e": 0.4, "atoms'_Hirshfeld_moments_muB": [0.0, 0.0, 0.0, 0.0, 0.0, 0.0], "moment_of_the_cell_muB": 0.0, "highest_filled_and_lowest_empty_level_on_the_mesh_from_the_vacuum_eV": [-5.12, -3.45], "distance_to_its_periodic_image_ang": 5.6, "atoms_from_its_middle_ang": ["Sb -0.57 1.83 0.08", "Sb -0.07 -0.02 2.21", "Sb -2.52 -0.13 0.84", "Sb 0.39 -0.01 -1.89", "Sb -0.41 -1.91 0.10", "Sb 3.17 0.24 -1.34"], "nearest_slab_atoms_ang": ["H 3.07 1.89 -1.82", "Si 3.70 -0.48 -3.79", "H 0.63 -2.95 -2.41", "H 0.37 2.98 -2.42", "H -2.52 0.15 -2.41"]}}, "states_in_HSE06+D3(BJ)": {"flat": {"moment_of_the_cell_muB": 0.0, "highest_filled_and_lowest_empty_level_on_the_mesh_from_the_vacuum_eV": [-5.39, -3.76]}, "heaped": {"moment_of_the_cell_muB": 0.0, "highest_filled_and_lowest_empty_level_on_the_mesh_from_the_vacuum_eV": [-5.54, -3.43]}, "clean slab": {"band_edges_from_the_vacuum_on_a_2x2_mesh_through_Gamma_eV": [-5.43, -3.59]}, "D3's_part_of_heaped_less_flat_which_can_jump_with_coordination_eV": -0.28}, "lone_adatom": {"binding_against_the_free_atom_eV": {"r²SCAN+rVV10": 0.22, "PBEsol": 0.86, "rev-vdW-DF2": 0.49, "HSE06+D3(BJ)": 0.45}, "in_r²SCAN+rVV10": {"each_atom's_nearest_in_the_slab_ang": ["H 2.71, H 2.71, Si 2.81, Si 2.81, Si 2.95, Si 2.96"], "heights_over_the_clean_slab's_highest_atom_but_H_ang": [0.56], "largest_move_of_a_slab_atom_but_H_ang": 0.13, "bader_charge_e": 0.01, "atoms'_Hirshfeld_moments_muB": [0.5], "moment_of_the_cell_muB": 1.0, "highest_filled_and_lowest_empty_level_on_the_mesh_from_the_vacuum_eV": [-4.53, -3.92]}}, "free_atom's_unpaired_electrons": {"r²SCAN+rVV10": 3.0, "PBEsol": 3.0, "rev-vdW-DF2": 3.0, "HSE06+D3(BJ)": 3.0}, "clean_slab_in_r²SCAN+rVV10": {"band_edges_from_the_vacuum_on_a_2x2_mesh_through_Gamma_eV": [-5.19, -3.77]}, "other_runs": "Those of the lone adatom, the clean slab and the other references are in this pair's record of two atoms, and each smaller cluster's in its own.", "notes_on_the_results": {"doubts": ["With 1, 2, 3 and 6 Sb a reacted structure lies lower in r²SCAN+rVV10, so the intact ones that the energies use are only metastable."]}, "run_times": ["relaxations with a learned potential, and not DFT, 5 runs (86 atoms): 1 to 30 s each on one shared H100.", "search for a cluster's structures on the learned potential PET-MAD-S v1.6.0 (86 atoms): 695 s on 8 vCPUs (AMD EPYC).", "search for a cluster's structures on the learned potential PET-OMat-S v1.0.0 (86 atoms): 703 s on 8 vCPUs (AMD EPYC).", "r²SCAN+rVV10 points of a first look at a cluster, in the DFT code, 10 runs (86 atoms): 66 to 310 s each on 8 vCPUs (AMD EPYC, AMD EPYC 9755, Intel Xeon).", "r²SCAN+rVV10 points of a first look at a cluster (first steps chosen on PET-MAD-S v1.6.0, corrected to them), in the DFT code, 7 runs (86 atoms): 83 to 212 s each on 8 vCPUs (AMD EPYC 9755, Intel Xeon).", "r²SCAN+rVV10 points of a first look at a cluster (first steps chosen on PET-OMat-S v1.0.0, corrected to them), in the DFT code, 4 runs (86 atoms): 102 to 222 s each on 8 vCPUs (AMD EPYC 9755, Intel Xeon).", "r²SCAN+rVV10 points that relax a cluster, in the DFT code, 3 runs (86 atoms): 42 to 110 s each on 8 vCPUs (AMD EPYC, Intel Xeon).", "r²SCAN+rVV10 points that relax a cluster (first steps chosen on PET-MAD-S v1.6.0, corrected to them), in the DFT code (86 atoms): 54 s on 8 vCPUs (Intel Xeon).", "r²SCAN+rVV10 points that relax a cluster, with the search for lower states, in the DFT code, 5 runs (86 atoms): 95 to 419 s each on 16 vCPUs (AMD EPYC).", "r²SCAN+rVV10 points that relax a cluster, with the search for lower states (first steps chosen on PET-OMat-S v1.0.0, corrected to them), in the DFT code (86 atoms): 122 s on 16 vCPUs (AMD EPYC).", "PBEsol points that relax a cluster, with the search for lower states, in the DFT code, 2 runs (86 atoms): 154 to 391 s each on 16 vCPUs (AMD EPYC, Intel Xeon).", "rev-vdW-DF2 points that relax a cluster, with the search for lower states, in the DFT code, 2 runs (86 atoms): 130 to 141 s each on 16 vCPUs (AMD EPYC, Intel Xeon).", "HSE06+D3(BJ) single point of a cluster on its slab, with the search for lower states, in the DFT code, 2 runs (86 atoms): 36 to 105 s each on one H100.", "r²SCAN+rVV10 single points of a cluster lifted off its slab, with the search for lower states, in the DFT code, 2 runs (6 atoms): 79 to 138 s each on 8 vCPUs (AMD EPYC, AMD EPYC 9755)."]}